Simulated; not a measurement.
{"series": "Clusters of 5 atoms on TiN(111), with a full layer of NH in the places of the next N", "what_changes": "the metal", "about": "These values are gathered from the members' own records, and the series may have further members that aren't given here. A pair of members is compared in the methods that have both. The methods disagree on it if two put it in opposite orders, each by more than any stated margin, and it's otherwise too close to tell if one is within that margin. Signs are counted likewise. A percentage is null where the mean size is within the margin. Agreement between methods doesn't show that they're right.", "quantities": [{"quantity": "heaped less flat, for the whole cluster (positive if flat is lower), in eV", "methods_and_checks": ["Slab DFT in our DFT code, on the lowest flat and heaped clusters that a search with learned potentials and DFT found. Each semilocal method relaxed those, and any hybrid's or VASP's values are single points. A positive binding is a gain. One that breaks or much stretches a bond of the slab counts as reacted, and is used only where no other was found, or where most clusters react. A cluster is heaped if an atom sits on top of others, or stands over 1.2 Å above one and clearly further from the slab, so an upright one counts. Any other is called flat, and can be tilted, puckered or even three-dimensional. Either may be a saddle. This method missed our own marks against measurements. In r²SCAN+rVV10, dimers' binding on metals had a median error of 47% (0.09 eV; always guessing the measured median gives 34%), too strong in 6 of 14, with the right sign in 10 of 11 changes over 0.1 eV. Lone atoms' binding, nearly all on metals, had a median error of 26% (0.53 eV; always guessing the measured median gives 15%), too strong in 21 of 26, with the right sign in 48 of 62 changes over 0.1 eV. Whether the flat cluster of six is the lower gave the observed wetting in 50 of 59 pairs, and wrongly said 'wets' in 9 and 'does not wet' in 0, while guessing that metals alone are wetted gets 50. No nitride, silica or passivated face was among these. The search can miss a form's lowest cluster, and the slab, its mesh or a sheet's cell can be too small. A search of twice the effort from another seed, on 25 random pairs whose surface mostly stays intact, ended over 0.1 eV lower for 8 of 129 structures and as much higher for 1 (by at most 1.2 eV, or 11% of that one's binding against free atoms). It found 6 forms that the first hadn't, and missed 3. With a denser mesh (and a metal one layer thicker) or a wider sheet, the binding per atom of 12 clusters of four against free atoms moved by at most 0.09 eV (2%). Heaped less flat moved by at most 0.11 eV (10% of its mean size), but for one case whose new search missed the lowest heap, by 2.0 eV."], "members": [{"member": "Ag", "note": "Its own record lists doubts.", "r²SCAN+rVV10": 0.04, "RPBE": 0.51, "PBEsol": -0.16}, {"member": "Al", "note": "A reacted structure lies 2.7 eV lower in r²SCAN+rVV10. Its own record lists doubts.", "r²SCAN+rVV10": -1.43, "RPBE": -1.74, "PBEsol": -0.94}, {"member": "Au", "note": "Its own record lists doubts.", "r²SCAN+rVV10": 0.81, "RPBE": 0.79, "PBEsol": 0.6}, {"member": "Co", "note": "Its flat form's atoms differ in height by 0.9 Å, so that form isn't a level layer. A reacted structure lies 1.4 eV lower in r²SCAN+rVV10. Its own record lists doubts.", "r²SCAN+rVV10": -0.99, "RPBE": -0.96}, {"member": "Fe", "note": "Its flat form's atoms differ in height by 1.0 Å, so that form isn't a level layer. A reacted structure lies 2.4 eV lower in r²SCAN+rVV10. Its own record lists doubts.", "r²SCAN+rVV10": -2.35, "RPBE": -2.74}, {"member": "Mn", "note": "A reacted structure lies 3.8 eV lower in r²SCAN+rVV10. Its own record lists doubts.", "r²SCAN+rVV10": -0.07, "RPBE": -0.83}, {"member": "Mo", "note": "A reacted structure lies 4.8 eV lower in r²SCAN+rVV10. Its own record lists doubts.", "r²SCAN+rVV10": -3.57, "RPBE": -4.0, "PBEsol": -3.95}, {"member": "Ni", "note": "Its flat form's atoms differ in height by 0.8 Å, so that form isn't a level layer. A reacted structure lies 1.7 eV lower in r²SCAN+rVV10. Its own record lists doubts.", "r²SCAN+rVV10": -0.9}, {"member": "Sb", "note": "In RPBE a structure is from another search. Its own record lists doubts.", "r²SCAN+rVV10": 0.31, "RPBE": -0.13, "PBEsol": 0.05}, {"member": "W", "note": "A reacted structure lies 7.4 eV lower in r²SCAN+rVV10. Its own record lists doubts.", "r²SCAN+rVV10": -4.6, "RPBE": -4.83, "PBEsol": -5.08}, {"member": "Zn", "note": "Its own record lists doubts.", "r²SCAN+rVV10": -0.91, "RPBE": -0.13, "PBEsol": -1.0}], "agreement": {"margin": 0.05, "RPBE against r²SCAN+rVV10": {"on_each_member's_sign": {"agree": 8, "disagree": 1, "too_close_to_tell": 1}, "on_each_pair's_order": {"agree": 42, "disagree": 2, "too_close_to_tell": 1}, "mean_difference": -0.13, "mean_absolute_difference_as_percent_of_the_mean_size": 25.6, "mean_absolute_difference_in_changes_between_members_as_percent_of_their_mean_size": 25.8}, "PBEsol against r²SCAN+rVV10": {"on_each_member's_sign": {"agree": 5, "disagree": 0, "too_close_to_tell": 2}, "on_each_pair's_order": {"agree": 20, "disagree": 1}, "mean_difference": -0.161, "mean_absolute_difference_as_percent_of_the_mean_size": 18.1, "mean_absolute_difference_in_changes_between_members_as_percent_of_their_mean_size": 13.9}}}, {"quantity": "binding per atom, against lone adatoms, in eV", "methods_and_checks": ["Slab DFT in our DFT code, on the lowest flat and heaped clusters that a search with learned potentials and DFT found. Each semilocal method relaxed those, and any hybrid's or VASP's values are single points. A positive binding is a gain. One that breaks or much stretches a bond of the slab counts as reacted, and is used only where no other was found, or where most clusters react. A cluster is heaped if an atom sits on top of others, or stands over 1.2 Å above one and clearly further from the slab, so an upright one counts. Any other is called flat, and can be tilted, puckered or even three-dimensional. Either may be a saddle. This method missed our own marks against measurements. In r²SCAN+rVV10, dimers' binding on metals had a median error of 47% (0.09 eV; always guessing the measured median gives 34%), too strong in 6 of 14, with the right sign in 10 of 11 changes over 0.1 eV. Lone atoms' binding, nearly all on metals, had a median error of 26% (0.53 eV; always guessing the measured median gives 15%), too strong in 21 of 26, with the right sign in 48 of 62 changes over 0.1 eV. Whether the flat cluster of six is the lower gave the observed wetting in 50 of 59 pairs, and wrongly said 'wets' in 9 and 'does not wet' in 0, while guessing that metals alone are wetted gets 50. No nitride, silica or passivated face was among these. The search can miss a form's lowest cluster, and the slab, its mesh or a sheet's cell can be too small. A search of twice the effort from another seed, on 25 random pairs whose surface mostly stays intact, ended over 0.1 eV lower for 8 of 129 structures and as much higher for 1 (by at most 1.2 eV, or 11% of that one's binding against free atoms). It found 6 forms that the first hadn't, and missed 3. With a denser mesh (and a metal one layer thicker) or a wider sheet, the binding per atom of 12 clusters of four against free atoms moved by at most 0.09 eV (2%). Heaped less flat moved by at most 0.11 eV (10% of its mean size), but for one case whose new search missed the lowest heap, by 2.0 eV."], "members": [{"member": "Ag", "note": "Its own record lists doubts.", "r²SCAN+rVV10": 1.06, "RPBE": 0.8, "PBEsol": 1.01}, {"member": "Al", "note": "A reacted structure lies 2.7 eV lower in r²SCAN+rVV10. Its own record lists doubts.", "r²SCAN+rVV10": -0.26, "RPBE": -0.14, "PBEsol": -0.33}, {"member": "Au", "note": "Its own record lists doubts.", "r²SCAN+rVV10": 0.71, "RPBE": 0.52, "PBEsol": 0.64}, {"member": "Co", "note": "Its flat form's atoms differ in height by 0.9 Å, so that form isn't a level layer. A reacted structure lies 1.4 eV lower in r²SCAN+rVV10. Its own record lists doubts.", "r²SCAN+rVV10": 0.0, "RPBE": 0.19}, {"member": "Cu", "note": "A reacted structure lies 1.4 eV lower in r²SCAN+rVV10. Its own record lists doubts.", "r²SCAN+rVV10": 0.43, "RPBE": 0.7, "PBEsol": 0.18}, {"member": "Fe", "note": "Its flat form's atoms differ in height by 1.0 Å, so that form isn't a level layer. A reacted structure lies 2.4 eV lower in r²SCAN+rVV10. Its own record lists doubts.", "r²SCAN+rVV10": 0.11, "RPBE": 0.12}, {"member": "Ir", "note": "A reacted structure lies 3.2 eV lower in r²SCAN+rVV10. Its own record lists doubts.", "r²SCAN+rVV10": 1.41, "RPBE": 1.44, "PBEsol": 0.75}, {"member": "Mn", "note": "A reacted structure lies 3.8 eV lower in r²SCAN+rVV10. Its own record lists doubts.", "r²SCAN+rVV10": -0.03, "RPBE": 0.07}, {"member": "Mo", "note": "A reacted structure lies 4.8 eV lower in r²SCAN+rVV10. Its own record lists doubts.", "r²SCAN+rVV10": 0.9, "RPBE": 0.92, "PBEsol": 0.7}, {"member": "Nb", "note": "Its flat form's atoms differ in height by 1.0 Å, so that form isn't a level layer. A reacted structure lies 9.9 eV lower in r²SCAN+rVV10. Its own record lists doubts.", "r²SCAN+rVV10": 0.42, "RPBE": 0.37, "PBEsol": 0.2}, {"member": "Ni", "note": "Its flat form's atoms differ in height by 0.8 Å, so that form isn't a level layer. A reacted structure lies 1.7 eV lower in r²SCAN+rVV10. Its own record lists doubts.", "r²SCAN+rVV10": 0.03, "RPBE": 0.08}, {"member": "Pd", "note": "Its own record lists doubts.", "r²SCAN+rVV10": 1.03, "RPBE": 1.07, "PBEsol": 1.0}, {"member": "Pt", "note": "A reacted structure lies 1.0 eV lower in r²SCAN+rVV10. Its own record lists doubts.", "r²SCAN+rVV10": 1.62, "RPBE": 1.57, "PBEsol": 1.56}, {"member": "Rh", "note": "A reacted structure lies 2.2 eV lower in r²SCAN+rVV10. Its own record lists doubts.", "r²SCAN+rVV10": 0.96, "RPBE": 1.13, "PBEsol": 0.45}, {"member": "Ru", "note": "A reacted structure lies 3.7 eV lower in r²SCAN+rVV10. Its own record lists doubts.", "r²SCAN+rVV10": 0.78, "RPBE": 0.81, "PBEsol": 0.36}, {"member": "Sb", "note": "In RPBE a structure is from another search. Its own record lists doubts.", "r²SCAN+rVV10": 1.83, "RPBE": 1.86, "PBEsol": 1.43}, {"member": "W", "note": "A reacted structure lies 7.4 eV lower in r²SCAN+rVV10. Its own record lists doubts.", "r²SCAN+rVV10": 1.03, "RPBE": 1.04, "PBEsol": 0.78}, {"member": "Zn", "note": "Its own record lists doubts.", "r²SCAN+rVV10": 0.44, "RPBE": 0.09, "PBEsol": 0.47}], "agreement": {"margin": 0.04, "RPBE against r²SCAN+rVV10": {"on_each_member's_sign": {"agree": 15, "disagree": 0, "too_close_to_tell": 3}, "on_each_pair's_order": {"agree": 132, "disagree": 7, "too_close_to_tell": 14}, "mean_difference": 0.00944, "mean_absolute_difference_as_percent_of_the_mean_size": 15.1, "mean_absolute_difference_in_changes_between_members_as_percent_of_their_mean_size": 24.1}, "PBEsol against r²SCAN+rVV10": {"on_each_member's_sign": {"agree": 14, "disagree": 0}, "on_each_pair's_order": {"agree": 76, "disagree": 7, "too_close_to_tell": 8}, "mean_difference": -0.226, "mean_absolute_difference_as_percent_of_the_mean_size": 25.0, "mean_absolute_difference_in_changes_between_members_as_percent_of_their_mean_size": 38.3}}}, {"quantity": "energy per atom over the bulk metal, in eV", "methods_and_checks": ["Slab DFT in our DFT code, on the lowest flat and heaped clusters that a search with learned potentials and DFT found. Each semilocal method relaxed those, and any hybrid's or VASP's values are single points. A positive binding is a gain. One that breaks or much stretches a bond of the slab counts as reacted, and is used only where no other was found, or where most clusters react. A cluster is heaped if an atom sits on top of others, or stands over 1.2 Å above one and clearly further from the slab, so an upright one counts. Any other is called flat, and can be tilted, puckered or even three-dimensional. Either may be a saddle. This method missed our own marks against measurements. In r²SCAN+rVV10, dimers' binding on metals had a median error of 47% (0.09 eV; always guessing the measured median gives 34%), too strong in 6 of 14, with the right sign in 10 of 11 changes over 0.1 eV. Lone atoms' binding, nearly all on metals, had a median error of 26% (0.53 eV; always guessing the measured median gives 15%), too strong in 21 of 26, with the right sign in 48 of 62 changes over 0.1 eV. Whether the flat cluster of six is the lower gave the observed wetting in 50 of 59 pairs, and wrongly said 'wets' in 9 and 'does not wet' in 0, while guessing that metals alone are wetted gets 50. No nitride, silica or passivated face was among these. The search can miss a form's lowest cluster, and the slab, its mesh or a sheet's cell can be too small. A search of twice the effort from another seed, on 25 random pairs whose surface mostly stays intact, ended over 0.1 eV lower for 8 of 129 structures and as much higher for 1 (by at most 1.2 eV, or 11% of that one's binding against free atoms). It found 6 forms that the first hadn't, and missed 3. With a denser mesh (and a metal one layer thicker) or a wider sheet, the binding per atom of 12 clusters of four against free atoms moved by at most 0.09 eV (2%). Heaped less flat moved by at most 0.11 eV (10% of its mean size), but for one case whose new search missed the lowest heap, by 2.0 eV."], "members": [{"member": "Ag", "note": "Its own record lists doubts.", "r²SCAN+rVV10": 1.43, "RPBE": 0.89, "PBEsol": 1.37}, {"member": "Al", "note": "A reacted structure lies 2.7 eV lower in r²SCAN+rVV10. Its own record lists doubts.", "r²SCAN+rVV10": 0.45, "RPBE": 0.47, "PBEsol": 0.37}, {"member": "Au", "note": "Its own record lists doubts.", "r²SCAN+rVV10": 1.39, "RPBE": 0.81, "PBEsol": 1.37}, {"member": "Co", "note": "Its flat form's atoms differ in height by 0.9 Å, so that form isn't a level layer. A reacted structure lies 1.4 eV lower in r²SCAN+rVV10. Its own record lists doubts.", "r²SCAN+rVV10": 1.87, "RPBE": 1.77}, {"member": "Cu", "note": "A reacted structure lies 1.4 eV lower in r²SCAN+rVV10. Its own record lists doubts.", "r²SCAN+rVV10": 1.63, "RPBE": 1.32, "PBEsol": 1.53}, {"member": "Fe", "note": "Its flat form's atoms differ in height by 1.0 Å, so that form isn't a level layer. A reacted structure lies 2.4 eV lower in r²SCAN+rVV10. Its own record lists doubts.", "r²SCAN+rVV10": 1.9, "RPBE": 1.84}, {"member": "Ir", "note": "A reacted structure lies 3.2 eV lower in r²SCAN+rVV10. Its own record lists doubts.", "r²SCAN+rVV10": 3.17, "RPBE": 2.73, "PBEsol": 3.2}, {"member": "Mo", "note": "A reacted structure lies 4.8 eV lower in r²SCAN+rVV10. Its own record lists doubts.", "r²SCAN+rVV10": 2.51, "RPBE": 2.26, "PBEsol": 2.25}, {"member": "Nb", "note": "Its flat form's atoms differ in height by 1.0 Å, so that form isn't a level layer. A reacted structure lies 9.9 eV lower in r²SCAN+rVV10. Its own record lists doubts.", "r²SCAN+rVV10": 1.94, "RPBE": 1.79, "PBEsol": 1.76}, {"member": "Ni", "note": "Its flat form's atoms differ in height by 0.8 Å, so that form isn't a level layer. A reacted structure lies 1.7 eV lower in r²SCAN+rVV10. Its own record lists doubts.", "r²SCAN+rVV10": 1.85, "RPBE": 1.74}, {"member": "Pd", "note": "Its own record lists doubts.", "r²SCAN+rVV10": 1.91, "RPBE": 1.49, "PBEsol": 1.87}, {"member": "Pt", "note": "A reacted structure lies 1.0 eV lower in r²SCAN+rVV10. Its own record lists doubts.", "r²SCAN+rVV10": 2.28, "RPBE": 1.82, "PBEsol": 2.21}, {"member": "Rh", "note": "A reacted structure lies 2.2 eV lower in r²SCAN+rVV10. Its own record lists doubts.", "r²SCAN+rVV10": 2.55, "RPBE": 2.19, "PBEsol": 2.58}, {"member": "Ru", "note": "A reacted structure lies 3.7 eV lower in r²SCAN+rVV10. Its own record lists doubts.", "r²SCAN+rVV10": 2.96, "RPBE": 2.69, "PBEsol": 2.96}, {"member": "W", "note": "A reacted structure lies 7.4 eV lower in r²SCAN+rVV10. Its own record lists doubts.", "r²SCAN+rVV10": 3.21, "RPBE": 2.88, "PBEsol": 2.88}, {"member": "Zn", "note": "Its own record lists doubts.", "r²SCAN+rVV10": 1.04, "RPBE": 0.65, "PBEsol": 0.98}], "agreement": {"margin": 0.04, "RPBE against r²SCAN+rVV10": {"on_each_member's_sign": {"agree": 16, "disagree": 0}, "on_each_pair's_order": {"agree": 106, "disagree": 1, "too_close_to_tell": 13}, "mean_difference": -0.297, "mean_absolute_difference_as_percent_of_the_mean_size": 14.9, "mean_absolute_difference_in_changes_between_members_as_percent_of_their_mean_size": 23.9}, "PBEsol against r²SCAN+rVV10": {"on_each_member's_sign": {"agree": 13, "disagree": 0}, "on_each_pair's_order": {"agree": 72, "disagree": 1, "too_close_to_tell": 5}, "mean_difference": -0.0877, "mean_absolute_difference_as_percent_of_the_mean_size": 4.8, "mean_absolute_difference_in_changes_between_members_as_percent_of_their_mean_size": 12.0}}}]}